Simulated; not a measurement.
{"material": "Pnma GdAlO₃(001) on Fm-3m LiCl(100)", "family": "junctions of semiconductors and insulators", "design": {"substrate": "LiCl", "film": "GdAlO3", "fit": 1}, "method": "One abrupt interface between two stoichiometric slabs in vacuum, at 0 K, with the film strained to the substrate. Indices are on the axes of each space group's standard setting. Each crystal was relaxed beforehand in r²SCAN+rVV10 in VASP. The learned potential PET-MAD ranked its faces and endings, and with D3 chose the arrangement, and but for magnetic metals and some other magnets set the film's thinning and inner displacements and each slab's far face, which DFT holds as they are. r²SCAN+rVV10 in our DFT code (PAW, 480 eV, dipole correction) relaxed up to 6 Å on each side of the interface, and the same atoms of each slab alone, for up to three pairs of endings. The values are those of the pair with the highest work of separation less the cost of its two cuts, which is the potential's less what the bare slabs gain in DFT. Band edges are those of the unstrained bulk crystals in HSE06, plus any spin–orbit shift from r²SCAN in VASP, lined up by the atoms' potentials in each slab's middle, and followed to the interface along any field there.", "check_against_measurements": {"summary": "The valence offsets were compared with published measurements on 103 pairs, whatever face was measured, and the conduction offsets on 40, many of them derived from measured gaps. They were 0.91 and 0.93 eV off (root mean square). Half of the valence offsets were within 0.38 eV, but 19 missed by over 1 eV, and the worst by 3.9 eV. Sorted afterwards, those with a face that is said to be made neutral by a partly filled plane, or with a warning of a field, did no better than predicting no change, and those with a gap of over 6 eV were about 1.2 eV off. The work and the dipole are unchecked. About a fifth of the library was added after this comparison: most of its magnets, ordered alloys and semimetals, every crystal of over 24 atoms, and those with Pr, Nd or a noble gas.", "properties": {"valence offset": {"bar": "missed, with a mean error in a change of 0.92 eV, against a bar of 0.35 and 1.76 for predicting no change", "least_change_taken_as_resolved": "0.95 eV"}, "conduction offset": {"bar": "missed, with a mean error in a change of 0.70 eV, against a bar of 0.35 and 1.42 for predicting no change", "least_change_taken_as_resolved": "0.95 eV"}}}, "known_limit": "Where our DFT code holds a lanthanide's 4f shell in the core, it uses pslibrary's PAW files with an added f projector. That projector was set by agreement with VASP, so a repeat in VASP isn't wholly independent. Our DFT code often warns that a k-mesh, which is shifted off Γ, lacks the crystal's symmetry. For 107 bulk crystals with that warning, the HSE06 gaps were within 0.1 eV of VASP's. Its effect on the slabs is untested.", "warnings": ["The 4f electrons of Gd are held in the core, as for a trivalent atom, by pslibrary's PAW files with an added f projector that was set by agreement with VASP.", "Nothing tests how far the two crystals would react in time, or whether this interface could be grown. Other faces, endings or oxygen contents can give very different values."], "substrate": {"formula": "LiCl", "space_group": "Fm-3m", "lattice_lengths_A": [5.083, 5.083, 5.083], "face": "(100)", "cells_in_the_ending": 1, "outer_planes_before_relaxing": "LiCl, LiCl at 2.5 Å", "on_the_relaxed_bare_face": "each element's outermost atom lies at a depth of 0.0 Å for Cl and 0.2 Å for Li", "hse06_gap_eV": 7.89, "r2scan_rvv10_gap_without_spin_orbit_coupling_eV": 7.33, "spin_orbit_coupling_included": false, "bare_ionisation_energy_eV": 7.84, "bare_electron_affinity_eV": -0.06}, "film": {"formula": "GdAlO3", "space_group": "Pnma", "lattice_lengths_A": [5.278, 7.403, 5.214], "face": "(001)", "cells_in_the_ending": 1, "outer_planes_before_relaxing": "O₂, O at 0.7 Å, Gd₂Al₂ at 1.1 Å, O at 1.5 Å", "on_the_relaxed_bare_face": "each element's outermost atom lies at a depth of 0.0 Å for O, 0.7 Å for Gd and 0.9 Å for Al", "note": "The lattice lengths are the unstrained crystal's, and the bare levels the strained film's.", "hse06_gap_eV": 6.84, "r2scan_rvv10_gap_without_spin_orbit_coupling_eV": 5.81, "spin_orbit_coupling_included": true, "bare_ionisation_energy_eV": 7.43, "bare_electron_affinity_eV": 0.6}, "fit": "2 cells of GdAlO₃(001) on 6 of LiCl(100), with [010] along [011], in 77.5 Å² and 236 atoms; the film is strained by +2.1% and −2.9% in the plane and +0.5% along its normal", "values": {"valence_offset_eV": 0.49, "conduction_offset_eV": -0.56, "work_of_separation_J_per_m2": 0.77, "shortest_distance_across_A": 1.91, "interface_dipole_eV": 0.09, "alignment": "straddling (type I), with the lower conduction edge in GdAlO₃ and the higher valence edge in GdAlO₃"}, "standard_errors": {}, "definitions": {"valence_offset_eV": "The film's valence edge less the substrate's.", "conduction_offset_eV": "The film's conduction edge less the substrate's.", "work_of_separation_J_per_m2": "The energy to part the interface into two relaxed slabs, with the film still strained.", "shortest_distance_across_A": "The shortest distance between an atom of the substrate and one of the film.", "interface_dipole_eV": "How far joining raises the film's levels against the substrate's, from where a common vacuum level puts them."}, "search": ["the learned potential PET-MAD, with D3's dispersion, relaxed 32 placings of 2 pairs of endings, and has a work of separation of 0.83 J/m² for this one", "LiCl ends, before relaxing and in one cell of its face, in LiCl, LiCl at 2.5 Å", "GdAlO₃ ends, before relaxing and in one cell of its face, in O₂, O at 0.7 Å, Gd₂Al₂ at 1.1 Å, O at 1.5 Å", "the potential has no spin, and was given Y in place of Gd"], "other_endings": ["in the same DFT with GdAlO₃ ending in O, O at 0.4 Å, O at 1.1 Å, Gd₂Al₂ at 1.5 Å (the cut goes through a plane of O₂, and leaves it partly filled, with O), which ranks 0.32 J/m² behind: valence offset −0.20 eV, conduction offset −1.26 eV, dipole +0.05 eV and work of separation 0.57 J/m², with a bare ionisation energy of 8.08 eV for GdAlO₃ and O–Li nearest across (its joined cell's furthest atom, of Cl, moved 1.63 Å; less sure, for a rearranged joined cell)"], "bonding": "shortest distance across 1.91 Å (O–Li, the film's atom first); contacts within 1.17 times their covalent radii and 0.7 Å of both atoms' shortest: O–Li 5.2 per nm² at 1.91–1.96 Å, Gd–Cl 5.2 per nm² at 2.77–3.23 Å", "structure": {"cell_A": [[7.188, 0.0, 0.0], [0.0, 10.782, 0.0], [0.0, 0.0, 51.2]], "symbols": "Li Cl Li Cl Li Cl Li Cl Li Cl Li Cl Li Cl Li Cl Li Cl Li Cl Li Cl Li Cl Li Cl Li Cl Li Cl Li Cl Li Cl Li Cl Li Cl Li Cl Li Cl Li Cl Li Cl Li Cl Li Cl Li Cl Li Cl Li Cl Li Cl Li Cl Li Cl Li Cl Li Cl Li Cl Li Cl Li Cl Li Cl Li Cl Li Cl Li Cl Li Cl Li Cl Li Cl Li Cl Li Cl Li Cl Li Cl Li Cl O O O Gd Al Al Gd O O O O O O Gd Al Al Gd O O O O O O Gd Al Al Gd O O O O O O Gd Al Al Gd O O O O O O Gd Al Al Gd O O O O O O Gd Al Al Gd O O O O O O Gd Al Al Gd O O O O O O Gd Al Al Gd O O O O O O Gd Al Al Gd O O O O O O Gd Al Al Gd O O O O O O Gd Al Al Gd O O O O O O Gd Al Al Gd O O O O O O Gd Al Al Gd O O O O O O Gd Al Al Gd O O O", "substrate_atoms": 96, "positions_from_the_learned_potential_A": [[1.8, 1.8, 6.98], [0.0, 10.78, 6.8], [0.01, 0.01, 9.34], [1.8, 1.79, 9.41], [1.8, 1.8, 11.93], [0.0, 0.0, 11.93], [0.0, 0.0, 14.47], [1.8, 1.8, 14.47], [1.8, 1.8, 17.01], [0.0, 0.0, 17.01], [0.0, 0.0, 19.55], [1.8, 1.8, 19.55], [1.79, 1.83, 22.12], [7.19, 0.01, 22.35], [7.0, 10.44, 25.15], [1.81, 2.2, 25.11], [1.8, 5.39, 6.98], [0.0, 3.59, 6.8], [0.01, 3.6, 9.34], [1.8, 5.39, 9.41], [1.8, 5.39, 11.93], [-0.0, 3.59, 11.93], [-0.0, 3.59, 14.47], [1.8, 5.39, 14.47], [1.8, 5.39, 17.01], [-0.0, 3.59, 17.01], [-0.0, 3.59, 19.55], [1.8, 5.39, 19.55], [1.8, 5.28, 22.02], [7.18, 3.53, 22.11], [7.11, 3.94, 25.01], [1.8, 5.48, 24.44], [1.8, 8.99, 6.98], [0.0, 7.19, 6.8], [0.01, 7.19, 9.34], [1.8, 8.98, 9.41], [1.8, 8.98, 11.93], [-0.0, 7.19, 11.93], [-0.0, 7.19, 14.47], [1.8, 8.98, 14.47], [1.8, 8.98, 17.01], [-0.0, 7.19, 17.01], [-0.0, 7.19, 19.55], [1.8, 8.98, 19.55], [1.79, 9.06, 22.01], [0.01, 7.25, 21.98], [0.01, 7.04, 24.26], [1.79, 8.79, 24.88], [5.39, 1.8, 6.98], [3.6, 10.78, 6.8], [3.6, 0.01, 9.34], [5.39, 1.79, 9.41], [5.39, 1.8, 11.93], [3.59, -0.0, 11.93], [3.59, -0.0, 14.47], [5.39, 1.8, 14.47], [5.39, 1.8, 17.01], [3.59, -0.0, 17.01], [3.59, -0.0, 19.55], [5.39, 1.8, 19.55], [5.39, 1.8, 22.03], [3.6, 0.01, 22.35], [3.77, 10.43, 25.15], [5.4, 1.81, 25.32], [5.39, 5.39, 6.98], [3.6, 3.59, 6.8], [3.6, 3.6, 9.34], [5.39, 5.39, 9.41], [5.39, 5.39, 11.93], [3.59, 3.59, 11.93], [3.59, 3.59, 14.47], [5.39, 5.39, 14.47], [5.39, 5.39, 17.01], [3.59, 3.59, 17.01], [3.59, 3.59, 19.55], [5.39, 5.39, 19.55], [5.39, 5.29, 22.0], [3.6, 3.53, 22.11], [3.67, 3.95, 25.01], [5.39, 5.45, 24.4], [5.39, 8.99, 6.98], [3.6, 7.19, 6.8], [3.6, 7.19, 9.34], [5.39, 8.98, 9.41], [5.39, 8.98, 11.93], [3.59, 7.19, 11.93], [3.59, 7.19, 14.47], [5.39, 8.98, 14.47], [5.39, 8.98, 17.01], [3.59, 7.19, 17.01], [3.59, 7.19, 19.55], [5.39, 8.98, 19.55], [5.39, 9.02, 22.05], [3.58, 7.24, 21.98], [3.58, 7.04, 24.26], [5.39, 8.64, 24.73], [3.46, 2.45, 44.4], [0.12, 2.45, 44.4], [5.39, 0.66, 43.91], [1.79, 3.54, 43.55], [7.14, 0.86, 43.47], [3.63, 0.86, 43.47], [5.39, 3.17, 43.58], [1.79, 5.84, 43.44], [3.85, 4.53, 42.45], [6.92, 4.53, 42.45], [3.86, 1.77, 41.89], [6.9, 1.77, 41.9], [1.79, 3.21, 41.35], [5.38, 5.75, 40.99], [7.18, 3.37, 40.92], [3.58, 3.38, 40.91], [1.79, 0.95, 40.85], [5.38, 3.51, 40.49], [3.26, 4.94, 39.83], [0.31, 4.93, 39.82], [3.27, 2.27, 39.36], [0.32, 2.25, 39.38], [5.38, 0.79, 38.73], [1.78, 3.65, 38.36], [7.18, 0.67, 38.31], [3.59, 0.67, 38.31], [5.4, 3.09, 38.27], [1.8, 5.94, 37.89], [3.91, 4.46, 37.23], [6.89, 4.53, 37.19], [3.91, 1.76, 36.78], [6.89, 1.83, 36.82], [1.8, 3.25, 36.11], [5.4, 5.78, 35.74], [7.18, 3.37, 35.69], [3.59, 3.37, 35.69], [1.78, 0.95, 35.65], [5.38, 3.49, 35.27], [3.27, 4.98, 34.61], [0.29, 4.9, 34.57], [3.27, 2.28, 34.16], [0.29, 2.21, 34.2], [5.38, 0.79, 33.49], [1.78, 3.65, 33.12], [7.18, 0.67, 33.07], [3.59, 0.67, 33.07], [5.4, 3.09, 33.03], [1.8, 5.94, 32.65], [3.91, 4.47, 32.04], [6.86, 4.48, 32.03], [3.89, 1.8, 31.55], [6.89, 1.81, 31.56], [1.8, 3.27, 30.9], [5.39, 5.78, 30.56], [7.19, 3.4, 30.46], [3.59, 3.4, 30.46], [1.8, 1.03, 30.42], [5.39, 3.51, 30.05], [3.4, 5.03, 29.53], [0.2, 5.04, 29.53], [3.3, 2.3, 28.88], [0.29, 2.3, 28.89], [5.39, 0.89, 28.32], [1.8, 3.46, 27.52], [0.01, 0.56, 28.09], [3.58, 0.56, 28.09], [5.39, 3.16, 27.82], [1.8, 5.94, 27.58], [3.76, 4.34, 26.93], [7.02, 4.34, 26.93], [3.46, 7.84, 44.4], [0.12, 7.84, 44.4], [5.39, 6.05, 43.91], [1.79, 8.93, 43.55], [7.14, 6.25, 43.47], [3.63, 6.25, 43.47], [5.39, 8.56, 43.58], [1.79, 0.45, 43.44], [3.85, 9.92, 42.45], [6.92, 9.92, 42.45], [3.86, 7.16, 41.89], [6.9, 7.16, 41.9], [1.79, 8.6, 41.35], [5.38, 0.36, 40.99], [7.18, 8.76, 40.92], [3.58, 8.77, 40.91], [1.79, 6.34, 40.85], [5.38, 8.9, 40.49], [3.26, 10.33, 39.83], [0.31, 10.32, 39.82], [3.27, 7.66, 39.36], [0.32, 7.65, 39.38], [5.38, 6.18, 38.73], [1.78, 9.04, 38.36], [7.18, 6.06, 38.31], [3.59, 6.06, 38.31], [5.4, 8.48, 38.27], [1.8, 0.55, 37.89], [3.91, 9.85, 37.23], [6.89, 9.92, 37.19], [3.91, 7.15, 36.78], [6.89, 7.22, 36.82], [1.8, 8.64, 36.11], [5.4, 0.39, 35.74], [7.18, 8.76, 35.69], [3.59, 8.76, 35.69], [1.78, 6.35, 35.65], [5.38, 8.88, 35.27], [3.27, 10.37, 34.61], [0.29, 10.29, 34.57], [3.27, 7.67, 34.16], [0.29, 7.6, 34.2], [5.38, 6.18, 33.49], [1.78, 9.04, 33.12], [7.18, 6.06, 33.07], [3.59, 6.06, 33.07], [5.4, 8.48, 33.03], [1.8, 0.55, 32.65], [3.91, 9.84, 32.06], [6.87, 9.85, 32.04], [3.9, 7.19, 31.53], [6.88, 7.19, 31.55], [1.8, 8.6, 30.9], [5.39, 0.36, 30.62], [0.01, 8.76, 30.46], [3.59, 8.76, 30.47], [1.8, 6.39, 30.37], [5.39, 8.88, 30.03], [3.34, 10.39, 29.6], [0.25, 10.39, 29.6], [3.31, 7.68, 28.82], [0.28, 7.68, 28.83], [5.39, 6.31, 27.99], [1.79, 9.04, 27.64], [0.03, 5.88, 27.94], [3.56, 5.88, 27.94], [5.39, 8.61, 27.8], [1.8, 0.59, 27.72], [3.79, 9.92, 26.99], [6.99, 9.92, 26.99]], "relaxed_positions_A": [[1.8, 1.8, 6.98], [0.0, 10.78, 6.8], [0.01, 0.01, 9.34], [1.8, 1.79, 9.41], [1.8, 1.8, 11.93], [0.0, 0.0, 11.93], [0.0, 0.0, 14.47], [1.8, 1.8, 14.47], [1.8, 1.8, 17.01], [0.0, 0.0, 17.01], [0.0, 0.0, 19.55], [1.8, 1.8, 19.55], [1.8, 1.84, 22.24], [7.18, 0.02, 22.28], [7.05, 10.41, 25.2], [1.8, 2.13, 24.92], [1.8, 5.39, 6.98], [0.0, 3.59, 6.8], [0.01, 3.6, 9.34], [1.8, 5.39, 9.41], [1.8, 5.39, 11.93], [0.0, 3.59, 11.93], [0.0, 3.59, 14.47], [1.8, 5.39, 14.47], [1.8, 5.39, 17.01], [0.0, 3.59, 17.01], [0.0, 3.59, 19.55], [1.8, 5.39, 19.55], [1.8, 5.28, 22.02], [7.17, 3.55, 22.08], [7.15, 3.96, 25.02], [1.8, 5.47, 24.39], [1.8, 8.99, 6.98], [0.0, 7.19, 6.8], [0.01, 7.19, 9.34], [1.8, 8.98, 9.41], [1.8, 8.98, 11.93], [0.0, 7.19, 11.93], [0.0, 7.19, 14.47], [1.8, 8.98, 14.47], [1.8, 8.98, 17.01], [0.0, 7.19, 17.01], [0.0, 7.19, 19.55], [1.8, 8.98, 19.55], [1.8, 9.06, 22.04], [0.01, 7.24, 21.97], [0.02, 7.07, 24.27], [1.8, 8.8, 24.77], [5.39, 1.8, 6.98], [3.6, 10.78, 6.8], [3.6, 0.01, 9.34], [5.39, 1.79, 9.41], [5.39, 1.8, 11.93], [3.59, 0.0, 11.93], [3.59, 0.0, 14.47], [5.39, 1.8, 14.47], [5.39, 1.8, 17.01], [3.59, 0.0, 17.01], [3.59, 0.0, 19.55], [5.39, 1.8, 19.55], [5.39, 1.8, 22.06], [3.6, 0.02, 22.28], [3.73, 10.41, 25.2], [5.39, 1.82, 25.33], [5.39, 5.39, 6.98], [3.6, 3.59, 6.8], [3.6, 3.6, 9.34], [5.39, 5.39, 9.41], [5.39, 5.39, 11.93], [3.59, 3.59, 11.93], [3.59, 3.59, 14.47], [5.39, 5.39, 14.47], [5.39, 5.39, 17.01], [3.59, 3.59, 17.01], [3.59, 3.59, 19.55], [5.39, 5.39, 19.55], [5.39, 5.3, 22.03], [3.62, 3.55, 22.08], [3.63, 3.97, 25.03], [5.39, 5.45, 24.45], [5.39, 8.99, 6.98], [3.6, 7.19, 6.8], [3.6, 7.19, 9.34], [5.39, 8.98, 9.41], [5.39, 8.98, 11.93], [3.59, 7.19, 11.93], [3.59, 7.19, 14.47], [5.39, 8.98, 14.47], [5.39, 8.98, 17.01], [3.59, 7.19, 17.01], [3.59, 7.19, 19.55], [5.39, 8.98, 19.55], [5.39, 9.03, 22.08], [3.59, 7.24, 21.97], [3.57, 7.06, 24.27], [5.39, 8.69, 24.69], [3.47, 2.48, 44.51], [0.12, 2.48, 44.51], [5.39, 0.69, 44.03], [1.79, 3.57, 43.67], [7.14, 0.89, 43.58], [3.63, 0.89, 43.58], [5.39, 3.2, 43.7], [1.79, 5.87, 43.56], [3.85, 4.56, 42.57], [6.93, 4.56, 42.56], [3.86, 1.8, 42.01], [6.9, 1.8, 42.01], [1.79, 3.24, 41.46], [5.38, 5.78, 41.1], [7.19, 3.4, 41.03], [3.59, 3.41, 41.03], [1.79, 0.98, 40.96], [5.39, 3.54, 40.6], [3.26, 4.97, 39.95], [0.32, 4.96, 39.93], [3.27, 2.3, 39.48], [0.32, 2.28, 39.49], [5.38, 0.82, 38.85], [1.79, 3.68, 38.47], [7.19, 0.7, 38.43], [3.59, 0.7, 38.43], [5.4, 3.12, 38.39], [1.81, 5.97, 38.01], [3.91, 4.49, 37.34], [6.89, 4.56, 37.3], [3.91, 1.79, 36.89], [6.89, 1.86, 36.93], [1.81, 3.28, 36.23], [5.4, 5.81, 35.85], [7.19, 3.4, 35.81], [3.59, 3.4, 35.81], [1.79, 0.98, 35.76], [5.38, 3.52, 35.39], [3.27, 5.01, 34.73], [0.29, 4.93, 34.68], [3.27, 2.31, 34.27], [0.3, 2.24, 34.31], [5.38, 0.82, 33.61], [1.79, 3.68, 33.23], [7.19, 0.7, 33.19], [3.59, 0.7, 33.19], [5.4, 3.12, 33.14], [1.81, 5.97, 32.77], [3.9, 4.54, 32.09], [6.88, 4.55, 32.07], [3.88, 1.85, 31.67], [6.91, 1.86, 31.68], [1.8, 3.31, 30.95], [5.39, 5.87, 30.56], [7.2, 3.42, 30.53], [3.59, 3.42, 30.54], [1.8, 1.01, 30.54], [5.39, 3.53, 30.14], [3.36, 5.0, 29.51], [0.24, 5.0, 29.51], [3.36, 2.23, 29.0], [0.23, 2.23, 29.0], [5.39, 0.82, 28.28], [1.8, 3.11, 27.52], [0.03, 0.49, 28.11], [3.56, 0.49, 28.11], [5.39, 3.18, 27.9], [1.8, 6.36, 27.43], [3.64, 4.3, 26.95], [7.14, 4.29, 26.95], [3.47, 7.87, 44.51], [0.12, 7.87, 44.51], [5.39, 6.08, 44.03], [1.79, 8.96, 43.67], [7.14, 6.28, 43.58], [3.63, 6.28, 43.58], [5.39, 8.59, 43.7], [1.79, 0.48, 43.56], [3.85, 9.95, 42.57], [6.93, 9.95, 42.56], [3.86, 7.19, 42.01], [6.9, 7.19, 42.01], [1.79, 8.63, 41.46], [5.38, 0.39, 41.1], [7.19, 8.79, 41.03], [3.59, 8.8, 41.03], [1.79, 6.37, 40.96], [5.39, 8.93, 40.6], [3.26, 10.36, 39.95], [0.32, 10.35, 39.93], [3.27, 7.69, 39.48], [0.32, 7.68, 39.49], [5.38, 6.22, 38.85], [1.79, 9.07, 38.47], [7.19, 6.09, 38.43], [3.59, 6.09, 38.43], [5.4, 8.51, 38.39], [1.81, 0.58, 38.01], [3.91, 9.88, 37.34], [6.89, 9.95, 37.3], [3.91, 7.18, 36.89], [6.89, 7.25, 36.93], [1.81, 8.67, 36.23], [5.4, 0.42, 35.85], [7.19, 8.79, 35.81], [3.59, 8.79, 35.81], [1.79, 6.38, 35.76], [5.38, 8.91, 35.39], [3.27, 10.4, 34.73], [0.29, 10.32, 34.68], [3.27, 7.7, 34.27], [0.3, 7.63, 34.31], [5.38, 6.22, 33.61], [1.79, 9.07, 33.23], [7.19, 6.09, 33.19], [3.59, 6.09, 33.19], [5.4, 8.51, 33.14], [1.81, 0.58, 32.77], [3.9, 9.91, 32.12], [6.88, 9.92, 32.11], [3.9, 7.23, 31.66], [6.89, 7.23, 31.68], [1.8, 8.62, 30.97], [5.39, 0.43, 30.66], [0.01, 8.78, 30.56], [3.58, 8.77, 30.57], [1.8, 6.35, 30.52], [5.39, 8.89, 30.16], [3.32, 10.35, 29.62], [0.28, 10.35, 29.61], [3.39, 7.63, 28.99], [0.21, 7.62, 28.99], [5.39, 6.23, 27.94], [1.8, 8.76, 27.66], [0.09, 5.84, 27.94], [3.51, 5.85, 27.94], [5.39, 8.59, 27.92], [1.8, 0.76, 27.63], [3.73, 9.84, 27.02], [7.05, 9.83, 27.02]], "largest_force_eV_per_A": 0.045}, "notes_on_the_results": {"warnings": ["In the slab of GdAlO₃, the elements' potentials have shifted from the bulk's by amounts that differ by 0.29 eV, and their mean places its edges."]}, "run_times": ["structure search with the learned potential PET-MAD and D3 (236 atoms): 388 s on 16 vCPUs (AMD EPYC).", "r²SCAN+rVV10 potentials and edges of a bulk crystal in our DFT code (2 atoms): 7 s on 16 vCPUs (AMD EPYC).", "HSE06 band edges of a bulk crystal in our DFT code (2 atoms): 4 s on 16 vCPUs (AMD EPYC).", "r²SCAN+rVV10 potentials and edges of a bulk crystal in our DFT code (20 atoms): 5 s on 16 vCPUs (AMD EPYC).", "HSE06 band edges of a bulk crystal in our DFT code (20 atoms): 28 s on 16 vCPUs (AMD EPYC).", "r²SCAN+rVV10 relaxation of a slab in our DFT code, 6 runs (140 to 236 atoms): 324 to 4,154 s each on 16 vCPUs (AMD EPYC, Intel Xeon).", "r²SCAN+rVV10 single point of a slab in our DFT code, 4 runs (140 to 236 atoms): 115 to 1,355 s each on 16 vCPUs (AMD EPYC, Intel Xeon).", "r²SCAN+rVV10 relaxation of a slab in our DFT code (96 atoms): 39 s on 16 vCPUs (Intel Xeon).", "r²SCAN+rVV10 single point of a slab in our DFT code (96 atoms): 46 s on 16 vCPUs (Intel Xeon)."]}